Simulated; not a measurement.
{"material": "I4/mmm Pt₂Si(100) on I4/mmm Ba₂SnO₄(001)", "family": "metals on semiconductors and insulators", "design": {"substrate": "Ba2SnO4", "film": "Pt2Si", "fit": 1}, "method": "One abrupt interface between two stoichiometric slabs in vacuum, at 0 K, with the film strained to the substrate. Indices are on the axes of each space group's standard setting. Each crystal was relaxed beforehand in r²SCAN+rVV10 in VASP. The learned potential PET-MAD ranked its faces and endings, and with D3 chose the arrangement, and but for magnetic metals and some other magnets set the film's thinning and inner displacements and each slab's far face, which DFT holds as they are. r²SCAN+rVV10 in our DFT code (PAW, 480 eV, dipole correction) relaxed up to 6 Å on each side of the interface, and the same atoms of each slab alone, for up to three pairs of endings. The values are those of the pair with the highest work of separation less the cost of its two cuts, which is the potential's less what the bare slabs gain in DFT. Band edges are those of the unstrained bulk crystals in HSE06, plus any spin–orbit shift from r²SCAN in VASP, lined up by the atoms' potentials in each slab's middle, and followed to the interface along any field there.", "check_against_measurements": {"summary": "The barriers were compared with published measurements on 249 pairs, whatever face was measured and with a pair's two barriers related by its measured gap, and were 0.45 eV off for electrons and 0.53 for holes (root mean square), with the largest misses on wide gaps. Their differences between two substrates under one metal beat predicting none, though for electrons only narrowly without the gaps of over 5 eV, but those between two metals on one substrate didn't: they were 0.44 eV off against 0.38, though 70% of those measured at 0.2 eV or more had the right sign. The works were compared with those of 62 pairs, mostly from liquid drops on ceramics or glass and then raised by 28% (the median by which the solid metals' calculated surface energies exceed their liquids' measured surface tensions), and were 0.76 J/m² too high on average, most of all on nitrides, SiC and diamond, and their differences were worse than predicting none (1.04 against 0.54 J/m²). The dipole is unchecked. Where two metals' barriers were calculated to differ by 0.65 eV or more, the measured difference was typically a third of that, so a ranking of metals is the calculation's, and may not hold in real contacts. The 25 electron barriers that were calculated at 0.6 eV or less, with 1.5 eV or more for holes, were 0.5 eV too low on average. About a fifth of the library was added after this comparison: most of its magnets, ordered alloys and semimetals, every crystal of over 24 atoms, and those with Pr, Nd or a noble gas. Eleven electron barriers with those metals, seven of them Cr's, were then 0.77 eV off, or 0.43 without Cr on BN, which was 2.2 eV too low. Three more were stopped unfinished.", "properties": {"electron barrier": {"bar": "missed, with an error in a change of substrate of 0.63 eV, against a bar of 0.40 and 1.31 for predicting no change", "least_change_taken_as_resolved": "0.65 eV"}, "hole barrier": {"bar": "missed, with an error in a change of substrate of 0.80 eV, against a bar of 0.40 and 1.71 for predicting no change", "least_change_taken_as_resolved": "0.8 eV"}}, "failed": {"a barrier's change between two metals on one substrate": "an error of 0.44 eV, against a bar of 0.40 and 0.38 for predicting no change", "work of separation": "an error in a change of 1.04 J/m², against a bar of 0.45 and 0.54 for predicting no change"}}, "known_limit": "Against measurements of liquid metals on crystals with a gap, this method's works of separation did worse than predicting no change. They are those of ideal, clean faces, and can be many times the measured ones, above all on diamond, SiC and nitrides. Our DFT code often warns that a k-mesh, which is shifted off Γ, lacks the crystal's symmetry. For 107 bulk crystals with that warning, the HSE06 gaps were within 0.1 eV of VASP's. Its effect on the slabs is untested.", "warnings": ["Nothing tests how far the two crystals would react in time, or whether this interface could be grown. Other faces, endings or oxygen contents can give very different values."], "substrate": {"formula": "Ba2SnO4", "space_group": "I4/mmm", "lattice_lengths_A": [4.144, 4.144, 13.277], "face": "(001)", "cells_in_the_ending": 1, "outer_planes_before_relaxing": "BaO, SnO₂ at 2.1 Å", "on_the_relaxed_bare_face": "each element's outermost atom lies at a depth of 0.0 Å for O, 0.1 Å for Ba and 2.0 Å for Sn", "hse06_gap_eV": 4.42, "r2scan_rvv10_gap_without_spin_orbit_coupling_eV": 3.47, "spin_orbit_coupling_included": true, "bare_ionisation_energy_eV": 4.86, "bare_electron_affinity_eV": 0.44}, "film": {"formula": "Pt2Si", "space_group": "I4/mmm", "lattice_lengths_A": [3.938, 3.938, 5.954], "face": "(100)", "cells_in_the_ending": 1, "outer_planes_before_relaxing": "Pt₂Si, Pt₂Si at 2.0 Å", "on_the_relaxed_bare_face": "each element's outermost atom lies at a depth of 0.0 Å for Si and 0.1 Å for Pt", "note": "The lattice lengths are the unstrained crystal's, and the bare levels the strained film's.", "bare_work_function_eV": 5.35}, "fit": "3 cells of Pt₂Si(100) on 4 of Ba₂SnO₄(001), with [001] along [1-10], in 68.7 Å² and 138 atoms; the film is strained by −0.8% and −1.6% in the plane and +1.7% along its normal", "values": {"electron_barrier_eV": 2.04, "hole_barrier_eV": 2.38, "work_of_separation_J_per_m2": 1.07, "shortest_distance_across_A": 1.65, "interface_dipole_eV": 2.88}, "standard_errors": {}, "definitions": {"electron_barrier_eV": "The substrate's conduction edge less the Fermi level.", "hole_barrier_eV": "The Fermi level less the substrate's valence edge.", "work_of_separation_J_per_m2": "The energy to part the interface into two relaxed slabs, with the film still strained.", "shortest_distance_across_A": "The shortest distance between an atom of the substrate and one of the film.", "interface_dipole_eV": "How far joining raises the film's levels against the substrate's, from where a common vacuum level puts them."}, "search": ["the learned potential PET-MAD, with D3's dispersion, relaxed 32 placings, and has a work of separation of 1.14 J/m² for this one", "Ba₂SnO₄ ends, before relaxing and in one cell of its face, in BaO, SnO₂ at 2.1 Å", "Pt₂Si ends, before relaxing and in one cell of its face, in Pt₂Si, Pt₂Si at 2.0 Å"], "other_endings": [], "bonding": "shortest distance across 1.65 Å (Si–O, the film's atom first); contacts within 1.17 times their covalent radii and 0.7 Å of both atoms' shortest: Si–O 1.5 per nm² at 1.65 Å, Si–Ba 2.9 per nm² at 3.37 Å, Pt–Ba 14.6 per nm² at 3.52–3.89 Å", "structure": {"cell_A": [[4.144, 4.144, 0.0], [-8.288, 8.288, 0.0], [0.0, 0.0, 44.8]], "symbols": "O Ba Sn O O Ba O O Ba Sn O O Ba O O Ba Sn O O Ba O O Ba Sn O O Ba O O Ba Sn O O Ba O O Ba Sn O O Ba O O Ba Sn O O Ba O O Ba Sn O O Ba O O Ba Sn O O Ba O O Ba Sn O O Ba O O Ba Sn O O Ba O O Ba Sn O O Ba O Pt Pt Si Pt Pt Si Pt Pt Si Pt Pt Si Pt Pt Si Pt Pt Si Pt Pt Si Pt Pt Si Pt Pt Si Pt Pt Si Pt Pt Si Pt Pt Si Pt Pt Si Pt Pt Si Pt Pt Si Pt Pt Si Pt Pt Si Pt Pt Si", "substrate_atoms": 84, "positions_from_the_learned_potential_A": [[-0.0, 8.29, 7.17], [-2.07, 6.22, 7.27], [-0.0, 8.29, 9.21], [-2.07, 4.14, 9.21], [-4.15, 6.22, 9.21], [-2.08, 6.22, 11.15], [-4.14, 4.15, 11.28], [-2.07, 6.22, 13.77], [-4.14, 4.14, 13.9], [-2.07, 6.22, 15.84], [-4.14, 6.22, 15.84], [-2.07, 4.14, 15.84], [-0.0, 8.29, 17.79], [-2.07, 6.22, 17.92], [-4.23, 4.25, 20.45], [-2.06, 6.21, 20.53], [-4.15, 4.15, 22.51], [-2.08, 4.15, 22.39], [-4.14, 6.27, 22.62], [-1.98, 6.12, 24.44], [-4.09, 4.1, 24.51], [-4.15, 8.29, 7.17], [-6.22, 6.22, 7.27], [-4.15, 8.29, 9.21], [-2.07, 8.29, 9.21], [-4.15, 10.36, 9.21], [-2.08, 10.36, 11.15], [-4.14, 8.29, 11.28], [-6.22, 6.22, 13.77], [-4.14, 8.29, 13.9], [-6.22, 6.22, 15.84], [-4.14, 10.36, 15.84], [-2.07, 8.29, 15.84], [-4.14, 8.29, 17.79], [-6.22, 6.22, 17.92], [-4.14, 8.29, 20.39], [-6.21, 6.22, 20.56], [-4.14, 8.29, 22.42], [-2.12, 8.3, 22.62], [-4.13, 10.31, 22.62], [-6.19, 6.22, 24.66], [-4.13, 8.31, 25.0], [4.14, 4.15, 7.17], [-6.22, 10.36, 7.27], [4.14, 4.14, 9.21], [-6.22, 8.29, 9.21], [-0.0, 2.07, 9.21], [2.07, 2.07, 11.15], [-0.0, 0.0, 11.28], [2.07, 2.07, 13.77], [0.0, 0.0, 13.9], [2.07, 2.07, 15.84], [0.0, 2.07, 15.84], [-6.22, 8.29, 15.84], [4.14, 4.14, 17.79], [2.07, 2.07, 17.92], [-8.19, 8.19, 20.45], [2.07, 2.07, 20.53], [-8.27, 8.28, 22.51], [-6.15, 8.28, 22.62], [0.02, 2.07, 22.39], [1.97, 2.16, 24.44], [-0.04, 0.06, 24.51], [-0.0, 4.15, 7.17], [-2.07, 2.07, 7.27], [-0.0, 4.14, 9.21], [2.07, 4.14, 9.21], [-0.0, 6.22, 9.21], [2.07, 6.22, 11.15], [-0.0, 4.15, 11.28], [-2.07, 2.07, 13.77], [0.0, 4.14, 13.9], [-2.07, 2.07, 15.84], [0.0, 6.22, 15.84], [2.07, 4.14, 15.84], [-0.0, 4.14, 17.79], [-2.07, 2.07, 17.92], [0.0, 4.14, 20.36], [-2.07, 2.07, 20.54], [0.0, 4.14, 22.42], [2.08, 4.13, 22.39], [-0.01, 6.22, 22.39], [2.06, 6.2, 24.53], [0.01, 4.15, 24.44], [-0.25, 6.65, 37.55], [-2.41, 4.5, 37.55], [-4.78, 4.88, 37.63], [-3.75, 5.92, 35.57], [-1.68, 7.99, 35.57], [-1.33, 5.57, 35.69], [-0.31, 6.6, 33.6], [-2.36, 4.55, 33.6], [-4.79, 4.88, 33.61], [-3.77, 5.9, 31.62], [-1.67, 8.0, 31.62], [-1.34, 5.58, 31.6], [-0.3, 6.66, 29.65], [-2.41, 4.54, 29.65], [-4.82, 4.92, 29.49], [-3.76, 6.07, 27.63], [-1.84, 8.01, 27.63], [-1.37, 5.62, 27.73], [-3.02, 9.41, 37.55], [-5.17, 7.26, 37.55], [-7.55, 7.65, 37.63], [-6.51, 8.68, 35.57], [-4.44, 10.75, 35.57], [-4.09, 8.33, 35.69], [-3.07, 9.36, 33.6], [-5.12, 7.31, 33.6], [-7.55, 7.64, 33.61], [-6.52, 8.66, 31.62], [-4.42, 10.76, 31.62], [-4.1, 8.33, 31.6], [-3.08, 9.35, 29.66], [-5.11, 7.32, 29.66], [-7.51, 7.61, 29.49], [-6.35, 8.67, 27.63], [-4.42, 10.59, 27.63], [-4.11, 8.32, 26.64], [2.51, 3.89, 37.55], [0.35, 1.73, 37.55], [-2.02, 2.12, 37.63], [-0.99, 3.16, 35.57], [1.08, 5.22, 35.57], [1.43, 2.81, 35.69], [2.45, 3.83, 33.6], [0.4, 1.78, 33.6], [-2.02, 2.12, 33.61], [-1.0, 3.14, 31.6], [1.1, 5.24, 31.6], [1.43, 2.81, 31.6], [2.52, 3.84, 29.65], [0.4, 1.73, 29.65], [-2.02, 2.12, 29.5], [-0.93, 3.21, 27.67], [1.03, 5.17, 27.68], [1.48, 2.77, 27.73]], "relaxed_positions_A": [[-0.0, 8.29, 7.17], [-2.07, 6.22, 7.27], [-0.0, 8.29, 9.21], [-2.07, 4.14, 9.21], [-4.15, 6.22, 9.21], [-2.08, 6.22, 11.15], [-4.14, 4.15, 11.28], [-2.07, 6.22, 13.77], [-4.14, 4.14, 13.9], [-2.07, 6.22, 15.84], [-4.14, 6.22, 15.84], [-2.07, 4.14, 15.84], [0.0, 8.29, 17.79], [-2.07, 6.22, 17.92], [-4.24, 4.25, 20.45], [-2.07, 6.22, 20.54], [-4.15, 4.16, 22.51], [-2.08, 4.16, 22.38], [-4.15, 6.28, 22.62], [-1.96, 6.11, 24.43], [-4.08, 4.1, 24.51], [-4.15, 8.29, 7.17], [-6.22, 6.22, 7.27], [-4.15, 8.29, 9.21], [-2.07, 8.29, 9.21], [-4.15, 10.36, 9.21], [-2.08, 10.36, 11.15], [-4.14, 8.29, 11.28], [-6.22, 6.22, 13.77], [-4.14, 8.29, 13.9], [-6.22, 6.22, 15.84], [-4.14, 10.36, 15.84], [-2.07, 8.29, 15.84], [-4.14, 8.29, 17.79], [-6.22, 6.22, 17.92], [-4.14, 8.29, 20.4], [-6.21, 6.22, 20.56], [-4.14, 8.29, 22.44], [-2.12, 8.3, 22.62], [-4.13, 10.31, 22.62], [-6.2, 6.23, 24.62], [-4.12, 8.3, 24.96], [4.14, 4.15, 7.17], [-6.22, 10.36, 7.27], [4.14, 4.14, 9.21], [-6.22, 8.29, 9.21], [-0.0, 2.07, 9.21], [2.07, 2.07, 11.15], [-0.0, 0.0, 11.28], [2.07, 2.07, 13.77], [0.0, 0.0, 13.9], [2.07, 2.07, 15.84], [0.0, 2.07, 15.84], [-6.22, 8.29, 15.84], [4.14, 4.14, 17.79], [2.07, 2.07, 17.92], [-8.18, 8.19, 20.45], [2.08, 2.07, 20.54], [-8.27, 8.28, 22.51], [-6.15, 8.28, 22.63], [0.02, 2.06, 22.38], [1.97, 2.18, 24.43], [-0.05, 0.06, 24.51], [-0.0, 4.15, 7.17], [-2.07, 2.07, 7.27], [-0.0, 4.14, 9.21], [2.07, 4.14, 9.21], [-0.0, 6.22, 9.21], [2.07, 6.22, 11.15], [-0.0, 4.15, 11.28], [-2.07, 2.07, 13.77], [0.0, 4.14, 13.9], [-2.07, 2.07, 15.84], [0.0, 6.22, 15.84], [2.07, 4.14, 15.84], [0.0, 4.14, 17.79], [-2.07, 2.07, 17.92], [0.01, 4.15, 20.35], [-2.07, 2.07, 20.55], [0.01, 4.15, 22.41], [2.09, 4.13, 22.38], [-0.01, 6.23, 22.38], [2.08, 6.22, 24.56], [0.0, 4.14, 24.41], [-0.26, 6.64, 37.57], [-2.41, 4.49, 37.57], [-4.79, 4.88, 37.65], [-3.75, 5.91, 35.59], [-1.68, 7.98, 35.59], [-1.34, 5.57, 35.71], [-0.31, 6.59, 33.62], [-2.36, 4.54, 33.62], [-4.79, 4.88, 33.63], [-3.77, 5.9, 31.63], [-1.68, 8.0, 31.63], [-1.34, 5.57, 31.61], [-0.32, 6.66, 29.64], [-2.43, 4.55, 29.64], [-4.84, 4.92, 29.53], [-3.77, 6.09, 27.65], [-1.87, 7.99, 27.65], [-1.37, 5.6, 27.72], [-3.02, 9.41, 37.57], [-5.18, 7.25, 37.57], [-7.55, 7.64, 37.65], [-6.51, 8.68, 35.59], [-4.45, 10.74, 35.59], [-4.1, 8.33, 35.71], [-3.08, 9.35, 33.62], [-5.13, 7.3, 33.62], [-7.55, 7.64, 33.63], [-6.53, 8.66, 31.63], [-4.43, 10.75, 31.63], [-4.1, 8.33, 31.62], [-3.08, 9.35, 29.67], [-5.12, 7.3, 29.67], [-7.51, 7.59, 29.53], [-6.34, 8.66, 27.65], [-4.43, 10.56, 27.65], [-4.12, 8.31, 26.61], [2.51, 3.88, 37.57], [0.35, 1.73, 37.57], [-2.03, 2.12, 37.65], [-0.99, 3.15, 35.59], [1.08, 5.22, 35.59], [1.43, 2.81, 35.71], [2.45, 3.83, 33.62], [0.4, 1.78, 33.62], [-2.03, 2.11, 33.63], [-1.0, 3.14, 31.6], [1.09, 5.23, 31.6], [1.43, 2.8, 31.61], [2.52, 3.82, 29.64], [0.41, 1.71, 29.64], [-2.03, 2.11, 29.55], [-0.92, 3.22, 27.72], [1.01, 5.15, 27.73], [1.46, 2.77, 27.72]], "largest_force_eV_per_A": 0.072}, "run_times": ["structure search with the learned potential PET-MAD and D3 (138 atoms): 175 s on 16 vCPUs (Intel Xeon).", "r²SCAN+rVV10 potentials and edges of a bulk crystal in our DFT code (7 atoms): 5 s on 16 vCPUs (AMD EPYC).", "HSE06 band edges of a bulk crystal in our DFT code (7 atoms): 8 s on 16 vCPUs (Intel Xeon).", "r²SCAN+rVV10 relaxation of a slab in our DFT code, 3 runs (54 to 138 atoms): 53 to 465 s each on 16 vCPUs (AMD EPYC).", "r²SCAN+rVV10 single point of a slab in our DFT code, 3 runs (54 to 138 atoms): 53 to 647 s each on 16 vCPUs (AMD EPYC)."]}